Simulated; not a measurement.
{"formula": "Fr2VSe2S", "space_group": "C2/m", "property": "orbital make-up of the electronic states", "method": {"name": "r²SCAN+rVV10, with Löwdin's projections of the states", "program": "our DFT code", "known_error": "In our tests on 61 crystals, our DFT code and VASP agreed within 0.05 eV on a centre and 1 point on a share nine times in ten, but another choice of orbitals often changes a share by 10 to 60% of itself, and typically moves a centre by 0.1 eV, or by 0.3 for an early metal's d and 0.7 for a metal's p."}, "notes": ["Our DFT code projects the states on free atoms' orbitals, made orthogonal by Löwdin's method, and our own script averages over energy, so counts and shares are approximate.", "A shell's centre is the mean energy of the middle 80% of its filled states, over all its element's atoms, and its marks are the means around their 10% and 90% points. Its count includes its share of the bonds, so a formally empty shell has one too.", "Energies are from the valence-band top, and states are counted down to −17 eV. A shell may have gaps between its marks, so its centre is a mean and needn't be a level. Weight in a distant band can pull a mark far out, and the centre too.", "The shares of the highest filled and the lowest empty state are means over any states that are degenerate with them. Those within 0.3 eV can differ, since a flatter band nearby can outweigh that state.", "The rest of the states lies in shells that aren't named, such as most elements' outer s, or in no orbital, as between the atoms. Most metals' empty p shells aren't projected on, so their neighbours' counts and shares take in part of that weight.", "These states are calculated without spin–orbit coupling, which would split Se 4p.", "The remaining notes are on the crystal's structure and ground state.", "Nearly all the compounds of Fr from which the hull is built are copies of like elements' compounds, so a missing competing phase is likelier than usual."], "caution": "The crystal's structure or ground state is in some doubt; see the notes after the results.", "values": {"filled_shells": {"V 3d": {"electrons_per_atom": 3.8, "centre_eV": -2.31, "lower_mark_eV": -5.2, "upper_mark_eV": -0.1}, "Se 4p": {"electrons_per_atom": 4.9, "centre_eV": -2.06, "lower_mark_eV": -3.1, "upper_mark_eV": -1.1}, "S 3p": {"electrons_per_atom": 4.7, "centre_eV": -3.27, "lower_mark_eV": -4.1, "upper_mark_eV": -1.7}}, "shares_within_0.3_eV_of_the_valence_band_top_percent": {"V 3d": 81, "Se 4p": 7, "S 3p": 5, "the rest": 7}, "shares_within_0.3_eV_of_the_conduction_band_bottom_percent": {"V 3d": 73, "Se 4p": 21, "the rest": 6}, "shares_of_the_highest_filled_state_percent": {"V 3d": 82, "Se 4p": 6, "S 3p": 5, "the rest": 7}, "shares_of_the_lowest_empty_state_percent": {"V 3d": 70, "Se 4p": 22, "the rest": 8}}, "structure": {"cell": {"a": 14.323, "b": 7.454, "c": 10.356, "beta": 126.57}, "sites": [["Fr", "4i", 0.0781, 0, 0.3466], ["Fr", "4i", 0.2837, 0, 0.1793], ["V", "4i", 0.4018, 0, 0.8448], ["Se", "4i", 0.2181, 0, 0.7764], ["Se", "4i", 0.3998, 0, 0.6233], ["S", "4g", 0, 0.2636, 0]], "relaxed_in": "r²SCAN+rVV10", "starting_structure": "a guess, made by putting other elements into another crystal's structure, with its cell estimated from like compounds, by learned potentials and a fit to DFT's volumes"}, "ground_state": {"method": "r²SCAN+rVV10", "program": "our DFT code", "energy_above_hull_meV_per_atom": 8, "magnetic_order": "none"}, "notes_on_the_results": {"notes": ["The remaining notes are on the crystal's structure and ground state.", "At its size, the gap in r²SCAN+rVV10 is typically 20 to 40% too narrow, by our tests, and can be under half the real one."]}, "run_times": {"this_property": ["Our DFT code, r²SCAN+rVV10 single point with density of states (12 atoms, 5×5×5 k-mesh, 9×9×9 k-mesh for the density of states): 99 s on 16 vCPUs (Intel Xeon)."]}}